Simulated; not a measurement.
{"formula": "YPd3Al9", "space_group": "R32", "property": "plasma frequency and Fermi velocity", "method": {"name": "r²SCAN", "program": "The DFT code and BoltzTraP2 26.3.1", "known_error": "In our tests on 28 metals, its plasma frequencies missed the measured ones by 13% in the median and were mostly too high, most of all in the magnets Fe and FeSn, at 1.7 and 2.6 times the measured."}, "notes": ["BoltzTraP2 interpolated the bands from 1117 irreducible k-points. The sums over the Fermi surface are at 300 K, without spin–orbit coupling. The plasma frequency is Drude's, unscreened. All electrons are taken to have one mean free path λ, which isn't calculated. Correlations that make electrons heavier are left out."], "values": {"plasma_frequency_eV": 3.46, "rms_fermi_velocity_1e5_m_per_s": 7.2, "resistivity_times_mean_free_path_1e-16_ohm_m2": 30.6, "lowest_plasma_frequency_eV": 3.26, "highest_plasma_frequency_eV": 3.55, "resistivity_times_mean_free_path_along_best_axis_1e-16_ohm_m2": 29.2, "resistivity_times_mean_free_path_along_worst_axis_1e-16_ohm_m2": 33.9}, "structure": {"cell": {"a": 7.471, "c": 28.271}, "sites": [["Y", "6c", 0, 0, 0.1669], ["Pd", "18f", -0.0001, 0.6586, 0.4185], ["Al", "6c", 0, 0, 0.0501], ["Al", "6c", 0, 0, 0.2837], ["Al", "6c", 0, 0, 0.384], ["Al", "9d", 0.6667, 0, 0], ["Al", "9e", 0.7956, 0, 0.5], ["Al", "18f", 0, 0.3272, 0.5651]], "relaxed_in": "r²SCAN", "starting_structure": "a guess, made by putting other elements into another crystal's structure, and relaxing or resizing it with learned potentials"}, "ground_state": {"method": "r²SCAN", "program": "dft", "energy_above_hull_meV_per_atom": 0, "magnetic_order": "none"}, "notes_on_the_results": {"notes": ["The plasma frequency is 3.55 eV in the ab plane and 3.26 along c, with a root mean square of 3.46. On their own k-mesh, these sums have 0.15 states per eV and atom at the Fermi level.", "The resistivity times λ is 29.2 × 10⁻¹⁶ Ω m² in the ab plane and 33.9 along c, with a harmonic mean of 30.6."]}, "run_times": {"this_property": ["r²SCAN single point with band energies, 10 runs (26 atoms, 108 k-points): from 18 s (bands at 28 k-points) to 1.7 min (bands at 320 k-points) on 16 vCPUs (AMD EPYC), summing to 11 min.", "BoltzTraP2, band interpolation and Boltzmann transport, 5 runs (26 atoms, 7 bands): from 4 s (28 irreducible k-points) to 14 s (1,117 irreducible k-points) on 4 vCPUs (AMD EPYC), summing to 37 s.", "Together these used 3.0 vCPU-hours."]}}